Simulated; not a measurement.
{"formula": "La5AlSe4", "space_group": "I4/m", "property": "plasma frequency and Fermi velocity", "method": {"name": "r²SCAN+rVV10", "program": "The DFT code and BoltzTraP2 26.3.1", "known_error": "In our tests on 28 metals, its plasma frequencies missed the measured ones by 13% in the median and were mostly too high, most of all in the magnets Fe and FeSn, at 1.7 and 2.6 times the measured."}, "notes": ["BoltzTraP2 interpolated the bands from 282 irreducible k-points. The sums over the Fermi surface are at 300 K, without spin–orbit coupling. The plasma frequency is Drude's, unscreened. All electrons are taken to have one mean free path λ, which isn't calculated. Correlations that make electrons heavier are left out."], "values": {"plasma_frequency_eV": 3.0, "rms_fermi_velocity_1e5_m_per_s": 5.0, "resistivity_times_mean_free_path_1e-16_ohm_m2": 28.2, "lowest_plasma_frequency_eV": 2.76, "highest_plasma_frequency_eV": 3.44, "resistivity_times_mean_free_path_along_best_axis_1e-16_ohm_m2": 22.1, "resistivity_times_mean_free_path_along_worst_axis_1e-16_ohm_m2": 32.6}, "structure": {"cell": {"a": 9.748, "c": 6.132}, "sites": [["La", "2a", 0, 0, 0], ["La", "8h", 0.1985, 0.3995, 0], ["Al", "2b", 0, 0, 0.5], ["Se", "8h", 0.1009, 0.6986, 0]], "relaxed_in": "r²SCAN+rVV10", "starting_structure": "a guess, made by putting other elements into a known structure and scaling its cell"}, "ground_state": {"method": "r²SCAN+rVV10", "program": "dft", "energy_above_hull_meV_per_atom": 34, "magnetic_order": "none"}, "notes_on_the_results": {"notes": ["The plasma frequency is 2.76 eV in the ab plane and 3.44 along c, with a root mean square of 3.00. On their own k-mesh, these sums have 0.40 states per eV and atom at the Fermi level.", "The resistivity times λ is 32.6 × 10⁻¹⁶ Ω m² in the ab plane and 22.1 along c, with a harmonic mean of 28.2."]}, "run_times": {"this_property": ["r²SCAN+rVV10 single point with band energies, 5 runs (10 atoms, 160 k-points): from 12 s (bands at 42 k-points) to 41 s (bands at 320 k-points) on 16 vCPUs (Intel Xeon), summing to 2.4 min.", "BoltzTraP2, band interpolation and Boltzmann transport, 3 runs (10 atoms, 7 bands): from 3 s (42 irreducible k-points) to 4 s (282 irreducible k-points) on 4 vCPUs (AMD EPYC), summing to 10 s.", "Together these used 39 vCPU-minutes."]}}